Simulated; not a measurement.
{"reaction": "InF3 + SiCl3 → InF2 + SiCl3F", "what": "Abstraction in the gas: SiCl3 takes F from In.", "about": "One reaction of two uncharged molecules in the gas. The first is a precursor for atomic layer or chemical vapour deposition, a fragment of one or the product of its earlier exchanges, and the other a co-reactant, etchant, by-product or radical that it may meet. Such reactions run where doses overlap, and are only analogues of those on a surface. The reaction was listed by rule, so the same pair may react faster in another way, and its molecules may never have been made. Each is taken as a monomer, though some, such as BH3 and many of Al's, dimerise. Formulas show which atoms are joined, and no multiple bonds.", "method": {"program": "PySCF 2.15.1, in Gaussian basis sets with density fitting. Elements beyond Kr have scalar-relativistic core potentials, and lighter ones no relativity.", "search": "The learned potential OrbMol-v2 searched each molecule's shapes, conformers and spins. It sought the path from random guesses with the bonds half made, and by drawing the free molecules together, and followed each saddle down on both sides. Isomers of one complex are taken to interconvert freely.", "structures": "The lowest few forms of each molecule and the lowest path's saddles were relaxed in ωB97X-D3(BJ), in def2-TZVP with def2-SVP on C and H. So were that path's intermediates, and the reactants' complex and the deepest one where the potential binds them by over 34 kJ/mol, in one whole spin. That functional also gave the harmonic vibrations (by finite differences), the dipoles, the Mayer bond orders and the Hirshfeld charges, whose free atoms are spherical, spin-restricted Hartree–Fock ones.", "energies": "Single points on those structures in def2-TZVPD, with no counterpoise correction. ωB97M-V is the main method, and each molecule has the spin that is lowest in it. Open shells are unrestricted, and so is a singlet saddle, pair's complex or molecule with a partly filled d shell, where ωB97X-D3(BJ) finds that lower. Those states were tested for stability only in that functional, from which the others start. The d⁰ molecules of Cr, Ru and Os were tested too, unless a doubt says otherwise, but are taken as open shells only where all four functionals prefer that by 8 kJ/mol or more, since exact exchange favours it. Other singlet molecules are restricted and untested. r²SCAN has no exact exchange, and usually puts barriers too low. Spin–orbit coupling is left out, but for the levels of free O, OH and halogen atoms, which are from separate first-order PBE0 runs in our DFT code.", "CCSD(T)": "On restricted Hartree–Fock orbitals with a frozen core, in def2-TZVPP, plus MP2's change on going to def2-QZVPP. It isn't extrapolated to a complete basis. Transition metals' outer s and p shells, and the d shells of Ga to Br and In to I, are correlated in these valence bases with no counterpoise correction, which overbinds their saddles and complexes (by up to 26 kJ/mol, or 39%, in a few tests in MP2).", "thermal_terms": "Ideal gases at 1 bar, of rigid rotors with unscaled harmonic vibrations, each in one conformer. The entropy of modes under about 100 cm⁻¹ is damped by Grimme's formula. All the methods share these terms.", "rates": "Transition-state theory from the free reactants over each saddle, with Eckart's tunnelling. That is in series with their meeting, as hard spheres 5 Å across, and with the products' parting, by detailed balance with such a meeting (or for a single product, with its falling apart at kT/h). They're forward rates, in the limit of high pressure, with any complex in a steady state. An error of 10 kJ/mol changes one eightfold at 300 °C. The shared entropies' error can be tenfold too, and isn't in the spread."}, "known_errors": ["Against measurements on small molecules, ωB97M-V missed three of our five marks. Its reaction enthalpies are off by 7 kJ/mol on average (8%) in 27 cases with no transition metal, which passed, and by 20 (24%) in 14 with one, which missed. Its 16 rates of abstraction are off threefold on average, which passed. Its 12 other rates are off twentyfold, and their changes between like cases by 106%, which missed. The worst are its only two of transition metals: Ti(NMe2)4 with NH3 is ten million times too slow, for no known reason, and Fe(CO)4 with H2, which changes spin, 20,000 times too fast. Its 20 activation energies are off by 7 kJ/mol (42%), which missed. In that order CCSD(T), which lacks that Ti case, is off by 6%, 16%, elevenfold, eightfold and 21%. Four more cases have no calculated rate. Nearly all the rates are of silanes and germanes, and none is of Mo, W, Ru, Rh or Ir, nor of an exchange between centres, a silylation, an addition to an oxo or a transfer of O.", "In 47 random cases with a rate, most of them small, a separate search from other random starts gave one over ten times higher in 1 (2%), by 300,000 times, and over ten times lower in 2.", "DFT refines only the potential's lowest saddle for a stage, unless that fails. "], "molecules": {"InF3": {"spin": "singlet", "reacting_bonds": ["In–F 1.92 Å, order 0.91"], "charges_e": ["In +0.99"], "dipole_D": 0.01, "symmetry_number": 6}, "SiCl3": {"spin": "doublet", "dipole_D": 0.59, "symmetry_number": 3}, "InF2": {"spin": "doublet", "charges_e": ["In +0.71"], "dipole_D": 3.34, "symmetry_number": 2}, "SiCl3F": {"spin": "singlet", "reacting_bonds": ["Si–F 1.58 Å, order 1.18"], "charges_e": ["Si +0.42"], "dipole_D": 0.54, "symmetry_number": 3}}, "reaction_enthalpy_at_298_K_kJ_mol": {"ωB97M-V": -223.8, "PW6B95-D3(BJ)": -218.3, "PBE0-D3(BJ)": -212.1, "r²SCAN-D4": -214.5, "CCSD(T)": -216.2, "range": "11.7 kJ/mol, 5% of their mean size", "signs": "agree"}, "of_which_zero_point_kJ_mol": 3.4, "reaction_entropy_at_298_K_J_mol_K": -6.3, "ωB97M-V_reaction_free_energy_at_1_bar_kJ_mol": {"100 °C": -221.6, "200 °C": -221.1, "300 °C": -220.6, "400 °C": -220.1}, "paths": [{"whole_spin": "doublet", "tries": 88, "path": "The lowest found. A lower one may exist.", "stages": [{"no_barrier": "On the potential the free reactants can fall together into the products' complex with no barrier. ωB97X-D3(BJ) single points at 18 places on that approach, from +0 to -244 kJ/mol over those molecules in their lowest spins, show none over 4 kJ/mol, though one between two of them wouldn't show, and that functional and basis tend to bind more than ωB97M-V does."}], "lowest_complexes_found": [{"what": "the products' complex", "enthalpy_over_the_free_reactants_at_298_K_kJ_mol": {"ωB97M-V": -248.0, "PW6B95-D3(BJ)": -241.7, "PBE0-D3(BJ)": -232.1, "r²SCAN-D4": -239.6, "range": "15.9 kJ/mol, 7% of their mean size", "signs": "agree"}, "entropy_at_298_K_J_mol_K": -147.9, "parting": ["In–F 2.63 Å, order 0.08"], "forming": ["Si–F 1.61 Å, order 1.02"], "charge_on_the_first_reactants_atoms_e": -0.25, "spin_on_them": 1.0}, {"what": "the reactants' complex", "enthalpy_over_the_free_reactants_at_298_K_kJ_mol": {"ωB97M-V": -41.4, "PW6B95-D3(BJ)": -41.0, "PBE0-D3(BJ)": -38.1, "r²SCAN-D4": -43.7, "range": "5.6 kJ/mol, 14% of their mean size", "signs": "agree"}, "entropy_at_298_K_J_mol_K": -142.8, "parting": ["In–F 1.94 Å, order 0.82"], "forming": ["Si–F 3.36 Å, order 0.00"], "other_bonds_between_the_two": ["In–Cl 2.65 Å, order 0.29"], "charge_on_the_first_reactants_atoms_e": -0.29, "spin_on_them": 0.01}]}], "rates": {"no_saddle": "The methods enter only by the reaction's free energy, so their agreement says nothing of the rate's error.", "°C": [100, 200, 300, 400], "log10_rate_constant_cm3_per_molecule_and_s": {"hard spheres": [-9.6, -9.5, -9.5, -9.5]}, "ωB97M-V_log10_chance_per_collision": [0.0, 0.0, 0.0, 0.0], "ωB97M-V_limited_at_300_°C_by": "the reactants' meeting, so this is only a ceiling, and the need to line up can make the real rate far lower"}, "run_times": ["search over shapes, conformers and spins, with the learned potential OrbMol-v2, 4 runs (3 to 5 atoms): 13 to 21 s each on 4 vCPUs (AMD EPYC).", "ωB97X-D3(BJ) relaxations and vibrations, and single points in four functionals, in PySCF, 3 runs (3 to 4 atoms): 51 to 217 s each on 4 vCPUs (AMD EPYC).", "ωB97X-D3(BJ) relaxations and vibrations, and single points in four functionals, in PySCF (5 atoms): 98 s on 8 vCPUs (AMD EPYC).", "search for a reaction's path, with the learned potential OrbMol-v2 (8 atoms): 82 s on 16 vCPUs (Intel Xeon).", "ωB97X-D3(BJ) single points along a path, in PySCF (8 atoms): 842 s on 8 vCPUs (AMD EPYC).", "ωB97X-D3(BJ) relaxation of a complex, its vibrations, and single points in four functionals, in PySCF, 2 runs (8 atoms): 1,005 to 1,369 s each on 8 vCPUs (AMD EPYC).", "CCSD(T) in a triple-zeta basis, and MP2 in that and a quadruple-zeta one, in PySCF, 2 runs (3 to 4 atoms): 72 to 266 s each on 4 vCPUs (AMD EPYC).", "CCSD(T) in a triple-zeta basis, and MP2 in that and a quadruple-zeta one, in PySCF, 2 runs (4 to 5 atoms): 212 to 302 s each on 8 vCPUs (AMD EPYC)."]}